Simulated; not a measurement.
{"property": "cleavage with guests", "host": "Co", "host_structure": "hcp", "plane": "(0 0 0 1)", "guest": "Ge on Co sites", "coverage": "4.78 per nm², which is 1 in 4 of the plane's own cells", "series": ["The cleavage of hcp Co on (0 0 0 1), with guests on Co sites, 1 in 4 cells", "The cleavage of hcp Co on (0 0 0 1), with Ge on Co sites"], "definition": "The guests lie in an ordered sheet at the cut. The work of separation is the energy to part the crystal at a cut, per unit area, and so is the sum of the two new faces' energies. The rigid one moves the two sides apart with no atom relaxed, and the traction is its slope with the opening. The relaxed work's change for each guest is the guest's energy on the new face less that in the crystal, which is the segregation energy in Rice and Wang's theory of embrittlement. A negative one weakens the crystal. The number of guests is fixed, as in a fast fracture, and every cell is neutral. The relaxed work takes them from their lowest form in the crystal to their lowest on a face, and the rigid one parts the crystal as it has relaxed around them. The rigid values are those of one cut. The cut one layer further along, or one that leaves the guests on the other half, can be weaker. Other defects of the same atoms in the crystal, such as an interstitial guest beside a vacancy, weren't searched, and may be lower. The z axis is the plane's normal, so a slab's upper face is (0 0 0 1).", "method": "PBEsol in VASP 6.6.1 (a patched build), on 32 sites that are 15.9 Å thick, in a cell of 4.91 × 4.91 Å at 60°, with about 12.5 Å of vacuum once they're apart. The learned potential PET-OMat ranked the plane's cuts, of which PBEsol's lowest was taken, and searched the clean faces for a reconstruction in this cell. It then relaxed the guest from the faces' outermost Co sites, and from each sort of Co site in the crystal, in 22 relaxations. PBEsol relaxed the lowest forms, and every value and structure here is DFT's. In the crystal the plane's lattice and the cell's lean were held, and its height relaxed on the coarser mesh, so the traction at no opening isn't quite zero. The guest was given no moment of its own in its relaxations. Proposed forms in which a layer peels off, or a whole dense plane of a clean face slides onto other sites, were left out, since in a metastable crystal they begin another phase. The slab's middle, with 8 of its atoms, was held as in the crystal. The rest was relaxed on 36 k-points, and the energy is on 81 k-points, with Methfessel–Paxton smearing of 0.16 eV and, where its faces differ, a dipole correction. A relaxation had that only if the slab has a gap and its two vacuum levels differ by over 1 eV. The closed cell has the same points in the plane, and its cut was opened by lengthening its third vector, with fewer points along that as it opens, which can move the curve's tail by up to 3% of the work. All values are from plane waves to 600 eV and the PAW datasets Co_sv_GW and Ge_d_GW. Stresses were corrected for the basis's Pulay stress. The runs had collinear spin, from a ferromagnetic start. r²SCAN, RPBE and r²SCAN+rVV10 repeated the key energies, and the traction at PBEsol's peak, as single points on its structures, strained to their own lattices, but for r²SCAN+rVV10, which is on r²SCAN's. The other functionals had the starting moments of PBEsol's magnetic states, and tried no others. Bader's charges are from critic2. Neighbours are listed out to 2.98 Å, or to 1.22 times the nearest one's distance if that is more, and gaps are those on the k-mesh. There is no spin–orbit coupling, zero-point motion or temperature.", "known_errors": "On the cases calculated so far, the main method missed its check against published measurements, most of them taken from abstracts or at second hand: against solutes' measured enthalpies of segregation to elements' surfaces, the sign was right in 63 of 69. The size was off by 85% (0.33 eV) at the median of 30, and typically 1.7 times the measured one, and the order was right in 87% of the pairs whose measurements differ by over 30%. In a few tests, a finer k-mesh, a thicker slab or single points in a second code, our DFT code, moved a guest's change in the relaxed work by about 0.01 eV, or under 1% of its cell's work. A harder search of 9 random cases moved none by over 0.01 eV. Those forms are included, but a face, or a guest on a site, may have a lower one too. The changes in the rigid work and the traction depend far more on the guest's form, and on how it lies to the cut: with N in AlN, two equally low forms give the first as 0.0 and −1.0 eV. r²SCAN overstates ferromagnetic metals' moments, so PBEsol is the main method here.", "change_in_the_relaxed_work_eV_per_guest": {"PBEsol": -1.08, "r2SCAN": -1.18, "RPBE": -1.07, "r2SCAN+rVV10": -1.18}, "agreement_on_that_change": "The methods agree on the sign. They span 0.11 eV, or 10% of their mean size.", "change_in_the_relaxed_work_percent": {"PBEsol": -16.3, "r2SCAN": -20.3, "RPBE": -20.6, "r2SCAN+rVV10": -17.6}, "change_in_the_rigid_work_eV_per_guest": {"PBEsol": -1.02, "r2SCAN": -1.19, "RPBE": -1.03, "r2SCAN+rVV10": -1.2}, "change_in_the_peak_traction_percent": {"PBEsol": -12.2, "r2SCAN": -19.6, "RPBE": -15.7, "r2SCAN+rVV10": -18.7}, "agreement_on_the_traction's_change": "The methods agree on the sign. They span 7.4 percentage points, or 45% of their mean size.", "relaxed_work_of_separation_J_per_m2": {"with_guests": {"PBEsol": 4.24, "r2SCAN": 3.49, "RPBE": 3.01, "r2SCAN+rVV10": 4.18}, "clean": {"PBEsol": 5.07, "r2SCAN": 4.38, "RPBE": 3.8, "r2SCAN+rVV10": 5.07}}, "peak_traction_GPa": {"with_guests": {"PBEsol": 31.9, "r2SCAN": 27.9, "RPBE": 24.4, "r2SCAN+rVV10": 30.0}, "clean": {"PBEsol": 36.3, "r2SCAN": 34.7, "RPBE": 28.9, "r2SCAN+rVV10": 36.9}}, "cut": {"bonds_broken_in_the_cell": "12 Co–Co of 2.44 Å", "outermost_atoms": "4 Co on both faces", "gap_between_its_atomic_planes_ang": 1.98}, "perfect_crystal_PBEsol": {"space_group": "P6_3/mmc (194)", "conventional_cell_to_which_the_indices_refer": {"a_ang": 2.457, "c_ang": 3.969, "gamma": 120.0}, "atoms": [{"element": "Co", "neighbours_ang": "6 Co at 2.439, 6 Co at 2.457", "bader_charge_e": 0.0, "moment_muB": 1.64}]}, "guest_in_the_crystal_PBEsol": {"distance_from_the_cut's_middle_ang": 1.02, "neighbours_ang": "6 Co at 2.457, 6 Co at 2.489", "bader_charge_e": 0.13, "moment_muB": -0.08, "expansion_along_the_normal_ang": 0.07, "starts_on_the_coarser_mesh": [{"start": "one of the search's", "ended": "as the one given"}], "structure": {"cell_ang": [[4.915, 0.0, 0.0], [2.457, 4.256, 0.0], [0.0, 0.0, 15.942]], "atoms_ang": ["Co -1.229 -0.718 1.043", "Co -1.229 0.709 3.011", "Co -1.229 -0.711 4.992", "Co -1.229 0.709 6.974", "Co -1.229 -0.711 8.957", "Co -1.229 0.709 10.938", "Co -1.229 -0.718 12.906", "Co 0.007 1.423 1.043", "Co 0.002 2.836 3.001", "Co 0.001 1.419 4.992", "Co 0.000 2.838 6.974", "Co 0.001 1.419 8.957", "Co 0.002 2.836 10.948", "Co 0.007 1.423 12.906", "Co -0.004 2.840 14.945", "Co 1.229 -0.709 1.004", "Co 1.229 0.712 3.001", "Co 1.229 -0.709 4.992", "Co 1.229 0.709 6.974", "Co 1.229 -0.709 8.957", "Co 1.229 0.712 10.948", "Co 1.229 -0.709 12.945", "Co 1.229 0.705 14.945", "Co 2.450 1.423 1.043", "Co 2.455 2.836 3.001", "Co 2.456 1.419 4.992", "Co 2.458 2.838 6.974", "Co 2.456 1.419 8.957", "Co 2.455 2.836 10.948", "Co 2.450 1.423 12.906", "Co 2.461 2.840 14.945", "Ge -1.229 0.709 14.945"]}}, "guest_on_a_face_PBEsol": {"face": "upper", "height_over_the_host's_outermost_atom_ang": 0.25, "neighbours_ang": "6 Co at 2.470, 3 Co at 2.612", "bader_charge_e": -0.01, "moment_muB": -0.07, "work_function_eV": {"upper_face": 4.82, "lower_face": 5.14}, "moment_muB_per_cell": 48.92, "starts_on_the_coarser_mesh": [{"start": "one of the search's", "ended": "as the one given"}], "structure": {"cell_ang": [[4.915, 0.0, 0.0], [2.457, 4.256, 0.0], [0.0, 0.0, 26.4]], "atoms_ang": ["Co -1.230 -0.709 6.297", "Co -1.230 0.710 8.225", "Co -1.230 -0.708 10.235", "Co -1.230 0.710 12.203", "Co -1.230 -0.709 14.188", "Co -1.230 0.710 16.159", "Co -1.230 -0.705 18.145", "Co -0.001 1.419 6.297", "Co -0.001 2.838 8.225", "Co -0.002 1.418 10.235", "Co -0.001 2.838 12.203", "Co -0.001 1.419 14.188", "Co 0.006 2.834 16.172", "Co -0.004 1.417 18.145", "Co -0.004 2.839 20.091", "Co 1.228 -0.709 6.298", "Co 1.228 0.709 8.225", "Co 1.228 -0.709 10.234", "Co 1.228 0.710 12.203", "Co 1.228 -0.709 14.188", "Co 1.228 0.717 16.172", "Co 1.228 -0.709 18.144", "Co 1.228 0.706 20.091", "Co 2.456 1.419 6.297", "Co 2.457 2.838 8.225", "Co 2.457 1.418 10.235", "Co 2.456 2.838 12.203", "Co 2.456 1.419 14.188", "Co 2.450 2.834 16.172", "Co 2.460 1.417 18.145", "Co 2.459 2.839 20.091", "Ge -1.230 0.710 20.341"]}}, "clean_slab_PBEsol": {"work_function_eV": 5.13, "moment_muB_per_cell": 51.3, "largest_move_from_the_crystal's_sites_ang": 0.04}, "rigid_opening_with_guests_PBEsol": {"columns": ["opening_ang", "energy_J_per_m2", "traction_GPa", "largest_moment_muB"], "rows": ["0 | 0.0 | 0.0 | 1.65", "0.25 | 0.381 | 25.9 | 1.71", "0.45 | 0.97 | 31.6 | 1.74", "0.51 | 1.161 | 31.9 | 1.74", "0.65 | 1.604 | 30.9 | 1.75", "0.9 | 2.323 | 25.9 | 1.76", "1.4 | 3.343 | 15.0 | 1.77", "2.2 | 4.083 | 4.94 | 1.76", "apart | 4.364 | – | 1.76"]}, "rigid_opening_clean_PBEsol": {"columns": ["opening_ang", "energy_J_per_m2", "traction_GPa", "largest_moment_muB"], "rows": ["0 | 0.0 | -0.28 | 1.64", "0.25 | 0.416 | 28.7 | 1.7", "0.45 | 1.076 | 35.7 | 1.74", "0.54 | 1.403 | 36.3 | 1.75", "0.65 | 1.801 | 35.6 | 1.76", "0.9 | 2.638 | 30.7 | 1.77", "1.4 | 3.866 | 18.5 | 1.77", "2.2 | 4.782 | 6.15 | 1.76", "apart | 5.146 | – | 1.75"]}, "run_times": ["PBEsol relaxation of the crystal, in VASP (2 atoms): 621 s on 16 vCPUs (AMD EPYC).", "a search of cuts and their faces on the learned potential PET-OMat (8 atoms): 59 s on 16 vCPUs (Intel Xeon).", "PBEsol relaxation of a slab, in VASP (8 atoms): 302 s on 16 vCPUs (AMD EPYC).", "PBEsol relaxation of a slab, from a shake, in VASP (8 atoms): 1,439 s on 16 vCPUs (AMD EPYC).", "a search of faces in a wider cell on the learned potential PET-OMat (32 atoms): 174 s on 16 vCPUs (AMD EPYC).", "PBEsol relaxation of a slab, in VASP, 2 runs (32 atoms): 1,550 to 3,704 s each on 32 vCPUs (AMD EPYC).", "PBEsol relaxation of a slab, from a shake, in VASP (32 atoms): 11,668 s on 32 vCPUs (AMD EPYC).", "a search of a guest's sites on the learned potential PET-OMat (32 atoms): 54 s on 16 vCPUs (AMD EPYC).", "PBEsol single point of the closed cell, in VASP, 3 runs (32 atoms): 987 to 1,399 s each on 32 vCPUs (AMD EPYC, Intel Xeon).", "PBEsol single point of a slab, in VASP, 4 runs (32 atoms): 1,635 to 2,964 s each on 32 vCPUs (AMD EPYC).", "PBEsol single point of a partly opened cut, in VASP, 14 runs (32 atoms): 1,065 to 3,420 s each on 32 vCPUs (AMD EPYC, Intel Xeon).", "r²SCAN relaxation of the crystal, in VASP (2 atoms): 538 s on 16 vCPUs (AMD EPYC).", "r²SCAN single point of the closed cell, in VASP, 2 runs (32 atoms): 1,432 to 2,680 s each on 32 vCPUs (AMD EPYC).", "r²SCAN single point of a slab, in VASP, 4 runs (32 atoms): 1,884 to 4,191 s each on 32 vCPUs (AMD EPYC, Intel Xeon).", "r²SCAN single point of a partly opened cut, in VASP, 2 runs (32 atoms): 2,786 to 2,935 s each on 32 vCPUs (AMD EPYC).", "RPBE relaxation of the crystal, in VASP (2 atoms): 219 s on 16 vCPUs (AMD EPYC).", "RPBE single point of the closed cell, in VASP, 2 runs (32 atoms): 1,320 to 1,767 s each on 32 vCPUs (AMD EPYC).", "RPBE single point of a slab, in VASP, 4 runs (32 atoms): 1,266 to 2,897 s each on 32 vCPUs (AMD EPYC, Intel Xeon).", "RPBE single point of a partly opened cut, in VASP, 2 runs (32 atoms): 1,412 to 1,933 s each on 32 vCPUs (AMD EPYC, Intel Xeon).", "r²SCAN+rVV10 single point of the closed cell, in VASP, 2 runs (32 atoms): 2,152 to 2,651 s each on 32 vCPUs (Intel Xeon).", "r²SCAN+rVV10 single point of a slab, in VASP, 4 runs (32 atoms): 2,270 to 4,264 s each on 32 vCPUs (AMD EPYC, Intel Xeon).", "r²SCAN+rVV10 single point of a partly opened cut, in VASP, 2 runs (32 atoms): 3,358 to 4,698 s each on 32 vCPUs (AMD EPYC).", "PBEsol relaxation of the crystal with its guest, in VASP (32 atoms): 1,357 s on 32 vCPUs (Intel Xeon)."]}